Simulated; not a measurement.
{"formula": "Mn4GeAs3", "space_group": "Pmm2", "property": "Bader charges", "method": {"name": "r²SCAN, with Bader's analysis of the density", "program": "our DFT code", "known_error": "In our tests on over 100 crystals, our DFT code's and VASP's mean charges of an element differed by 0.01 e in the median, and by about 0.3 e at most, in perchlorates, where our DFT code's match a calculation with all the electrons."}, "notes": ["Sites are numbered by element in the order of the structure's list, and are given only where an element's atoms differ by 0.05 e or more.", "A Bader charge is not an oxidation state: in a salt it's usually smaller, and in an alloy it also counts how the atoms share the space.", "Our own script averages the atoms' charges, and gives any maximum of the density on a bond between two like atoms of a non-metal or metalloid to those atoms.", "Electrons between the atoms, as in an electride, count as an atom's unless the density has a maximum there.", "The remaining notes are on the crystal's structure and ground state.", "r²SCAN can give a metal moments that are too large, or that the real one lacks, and can choose the wrong order.", "r²SCAN's large moments on Mn made several metals' volumes over 5% too large in our tests."], "structure": {"cell": {"a": 3.723, "b": 5.7, "c": 6.435}, "sites": [["Mn", "2g", 0, 0.2502, 0], ["Mn", "2h", 0.5, 0.2479, 0.5007], ["Ge", "1a", 0, 0, 0.3335], ["As", "1b", 0, 0.5, 0.6641], ["As", "1c", 0.5, 0, 0.8345], ["As", "1d", 0.5, 0.5, 0.1695]], "relaxed_in": "r²SCAN", "starting_structure": "a guess, made by putting other elements into another crystal's structure, and relaxing or resizing it with learned potentials"}, "values": {"mean_charges_e": {"Mn": 0.81, "Ge": -0.61, "As": -0.88}, "charges_of_unlike_sites_e": {"Mn1": 0.84, "Mn2": 0.79}, "mean_basin_volumes_Å3": {"Mn": 11.8, "Ge": 21.3, "As": 22.7}}, "ground_state": {"method": "r²SCAN", "program": "our DFT code", "energy_above_hull_meV_per_atom": 12, "magnetic_order": "ferromagnetic"}, "run_times": {"this_property": ["Our DFT code, r²SCAN single point with Bader charges (8 atoms, 704 k-points, spin-polarised): 53 s on 16 vCPUs (AMD EPYC)."]}}